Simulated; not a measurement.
{"material": "P6₃/mmc La(0001) on P-3m1 BaMg₂Sb₂(0001)", "family": "metals on semiconductors and insulators", "design": {"substrate": "BaMg2Sb2", "film": "La", "fit": 1}, "method": "One abrupt interface between two stoichiometric slabs in vacuum, at 0 K, with the film strained to the substrate. Indices are on the axes of each space group's standard setting. Each crystal was relaxed beforehand in r²SCAN+rVV10 in VASP. The learned potential PET-MAD ranked its faces and endings, and with D3 chose the arrangement, and but for magnetic metals and some other magnets set the film's thinning and inner displacements and each slab's far face, which DFT holds as they are. r²SCAN+rVV10 in our DFT code (PAW, 480 eV, dipole correction) relaxed up to 6 Å on each side of the interface, and the same atoms of each slab alone, for up to three pairs of endings. The values are those of the pair with the highest work of separation less the cost of its two cuts, which is the potential's less what the bare slabs gain in DFT. Band edges are those of the unstrained bulk crystals in HSE06, plus any spin–orbit shift from r²SCAN in VASP, lined up by the atoms' potentials in each slab's middle, and followed to the interface along any field there.", "check_against_measurements": {"summary": "The barriers were compared with published measurements on 249 pairs, whatever face was measured and with a pair's two barriers related by its measured gap, and were 0.45 eV off for electrons and 0.53 for holes (root mean square), with the largest misses on wide gaps. Their differences between two substrates under one metal beat predicting none, though for electrons only narrowly without the gaps of over 5 eV, but those between two metals on one substrate didn't: they were 0.44 eV off against 0.38, though 70% of those measured at 0.2 eV or more had the right sign. The works were compared with those of 62 pairs, mostly from liquid drops on ceramics or glass and then raised by 28% (the median by which the solid metals' calculated surface energies exceed their liquids' measured surface tensions), and were 0.76 J/m² too high on average, most of all on nitrides, SiC and diamond, and their differences were worse than predicting none (1.04 against 0.54 J/m²). The dipole is unchecked. Where two metals' barriers were calculated to differ by 0.65 eV or more, the measured difference was typically a third of that, so a ranking of metals is the calculation's, and may not hold in real contacts. The 25 electron barriers that were calculated at 0.6 eV or less, with 1.5 eV or more for holes, were 0.5 eV too low on average. About a fifth of the library was added after this comparison: most of its magnets, ordered alloys and semimetals, every crystal of over 24 atoms, and those with Pr, Nd or a noble gas. Eleven electron barriers with those metals, seven of them Cr's, were then 0.77 eV off, or 0.43 without Cr on BN, which was 2.2 eV too low. Three more were stopped unfinished.", "properties": {"electron barrier": {"bar": "missed, with an error in a change of substrate of 0.63 eV, against a bar of 0.40 and 1.31 for predicting no change", "least_change_taken_as_resolved": "0.65 eV"}, "hole barrier": {"bar": "missed, with an error in a change of substrate of 0.80 eV, against a bar of 0.40 and 1.71 for predicting no change", "least_change_taken_as_resolved": "0.8 eV"}}, "failed": {"a barrier's change between two metals on one substrate": "an error of 0.44 eV, against a bar of 0.40 and 0.38 for predicting no change", "work of separation": "an error in a change of 1.04 J/m², against a bar of 0.45 and 0.54 for predicting no change"}}, "known_limit": "Against measurements of liquid metals on crystals with a gap, this method's works of separation did worse than predicting no change. They are those of ideal, clean faces, and can be many times the measured ones, above all on diamond, SiC and nitrides.", "warnings": ["Nothing tests how far the two crystals would react in time, or whether this interface could be grown. Other faces, endings or oxygen contents can give very different values."], "caution": "Some of these results are doubtful; see the notes after them.", "substrate": {"formula": "BaMg2Sb2", "space_group": "P-3m1", "lattice_lengths_A": [4.776, 4.776, 8.149], "face": "(0001)", "cells_in_the_ending": 1, "outer_planes_before_relaxing": "Mg, Sb at 0.9 Å", "on_the_relaxed_bare_face": "each element's outermost atom lies at a depth of 0.0 Å for Mg, 0.5 Å for Sb and 2.8 Å for Ba", "hse06_gap_eV": 1.17, "r2scan_rvv10_gap_without_spin_orbit_coupling_eV": 1.16, "spin_orbit_coupling_included": true, "bare_ionisation_energy_eV": 4.18, "bare_electron_affinity_eV": 3.01}, "film": {"formula": "La", "space_group": "P6_3/mmc", "lattice_lengths_A": [3.75, 3.75, 11.956], "face": "(0001)", "cells_in_the_ending": 1, "outer_planes_before_relaxing": "La, La at 3.0 Å", "note": "The lattice lengths are the unstrained crystal's, and the bare levels the strained film's.", "bare_work_function_eV": 3.37}, "fit": "7 cells of La(0001) on 4 of BaMg₂Sb₂(0001), with [1-540] along [11-20], in 79.0 Å² and 88 atoms; the film is strained by −3.7% and −3.7% in the plane and +5.7% along its normal", "values": {"electron_barrier_eV": 0.21, "hole_barrier_eV": 0.95, "work_of_separation_J_per_m2": 1.46, "shortest_distance_across_A": 3.28, "interface_dipole_eV": 0.14}, "standard_errors": {}, "definitions": {"electron_barrier_eV": "The substrate's conduction edge less the Fermi level.", "hole_barrier_eV": "The Fermi level less the substrate's valence edge.", "work_of_separation_J_per_m2": "The energy to part the interface into two relaxed slabs, with the film still strained.", "shortest_distance_across_A": "The shortest distance between an atom of the substrate and one of the film.", "interface_dipole_eV": "How far joining raises the film's levels against the substrate's, from where a common vacuum level puts them."}, "search": ["the learned potential PET-MAD, with D3's dispersion, relaxed 32 placings, and has a work of separation of 1.41 J/m² for this one", "BaMg₂Sb₂ ends, before relaxing and in one cell of its face, in Mg, Sb at 0.9 Å", "La ends, before relaxing and in one cell of its face, in La, La at 3.0 Å"], "other_endings": [], "bonding": "shortest distance across 3.28 Å (La–Mg, the film's atom first); contacts within 1.17 times their covalent radii and 0.7 Å of both atoms' shortest: La–Mg 21.5 per nm² at 3.28–3.91 Å, La–Sb 11.4 per nm² at 3.37–4.05 Å", "structure": {"cell_A": [[9.552, 0.0, 0.0], [-4.776, 8.272, 0.0], [0.0, 0.0, 48.0]], "symbols": "Mg Sb Ba Sb Mg Mg Sb Ba Sb Mg Mg Sb Ba Sb Mg Mg Sb Ba Sb Mg Mg Sb Ba Sb Mg Mg Sb Ba Sb Mg Mg Sb Ba Sb Mg Mg Sb Ba Sb Mg Mg Sb Ba Sb Mg Mg Sb Ba Sb Mg Mg Sb Ba Sb Mg Mg Sb Ba Sb Mg La La La La La La La La La La La La La La La La La La La La La La La La La La La La", "substrate_atoms": 60, "positions_from_the_learned_potential_A": [[2.38, 1.38, 7.18], [-0.0, 2.76, 7.72], [0.0, 0.0, 10.02], [2.39, 1.38, 12.2], [0.0, 2.76, 13.08], [2.39, 1.38, 15.1], [0.0, 2.76, 15.98], [0.0, 0.0, 18.16], [2.39, 1.38, 20.35], [0.0, 2.76, 21.23], [2.39, 1.38, 23.25], [0.0, 2.76, 24.12], [-0.0, 0.01, 26.25], [2.43, 1.32, 28.42], [0.15, 2.79, 29.29], [-0.0, 5.52, 7.18], [-2.39, 6.89, 7.72], [-2.39, 4.14, 10.02], [0.0, 5.51, 12.2], [-2.39, 6.89, 13.08], [0.0, 5.51, 15.1], [-2.39, 6.89, 15.98], [-2.39, 4.14, 18.16], [0.0, 5.51, 20.35], [-2.39, 6.89, 21.23], [0.0, 5.51, 23.25], [-2.39, 6.89, 24.12], [-2.37, 4.13, 26.26], [-0.21, 5.61, 28.66], [-2.75, 7.09, 29.79], [7.16, 1.38, 7.18], [4.77, 2.76, 7.72], [4.78, 0.0, 10.02], [7.16, 1.38, 12.2], [4.78, 2.76, 13.08], [7.16, 1.38, 15.1], [4.78, 2.76, 15.98], [4.78, -0.0, 18.16], [7.16, 1.38, 20.35], [4.78, 2.76, 21.23], [7.16, 1.38, 23.25], [4.78, 2.76, 24.12], [0.01, 8.25, 26.27], [7.17, 1.38, 28.66], [4.66, 2.84, 29.18], [4.77, 5.52, 7.18], [2.39, 6.89, 7.72], [2.39, 4.14, 10.02], [4.78, 5.51, 12.2], [2.39, 6.89, 13.08], [4.78, 5.51, 15.1], [2.39, 6.89, 15.98], [2.39, 4.14, 18.16], [4.78, 5.51, 20.35], [2.39, 6.89, 21.23], [4.78, 5.51, 23.25], [2.39, 6.89, 24.12], [2.36, 4.14, 26.24], [4.83, 5.53, 28.42], [2.4, 6.73, 29.22], [4.85, 2.28, 40.82], [6.21, 3.85, 37.87], [4.07, 4.33, 34.66], [7.17, 3.88, 31.15], [2.12, 4.64, 40.82], [3.48, 6.22, 37.87], [1.43, 6.72, 34.49], [4.24, 5.25, 31.76], [1.44, 1.1, 40.82], [2.8, 2.67, 37.87], [0.54, 2.83, 34.5], [2.41, 1.98, 31.76], [-0.61, 7.01, 40.82], [5.53, 0.31, 37.87], [3.54, 0.66, 35.12], [4.98, 0.13, 31.07], [-1.29, 3.46, 40.82], [0.07, 5.04, 37.87], [-1.84, 4.86, 35.12], [0.69, 5.11, 31.91], [2.8, 8.19, 40.82], [-0.61, 1.49, 37.87], [6.31, 1.97, 34.27], [8.52, 0.47, 31.74], [5.53, 5.82, 40.82], [-2.66, 7.4, 37.87], [4.57, 7.82, 35.04], [-2.6, 7.03, 33.13]], "relaxed_positions_A": [[2.38, 1.38, 7.18], [-0.0, 2.76, 7.72], [0.0, 0.0, 10.02], [2.39, 1.38, 12.2], [0.0, 2.76, 13.08], [2.39, 1.38, 15.1], [0.0, 2.76, 15.98], [0.0, 0.0, 18.16], [2.39, 1.38, 20.35], [0.0, 2.76, 21.23], [2.39, 1.38, 23.25], [0.0, 2.76, 24.12], [0.0, 0.01, 26.31], [2.4, 1.3, 28.54], [0.15, 2.83, 29.28], [-0.0, 5.52, 7.18], [-2.39, 6.89, 7.72], [-2.39, 4.14, 10.02], [0.0, 5.51, 12.2], [-2.39, 6.89, 13.08], [0.0, 5.51, 15.1], [-2.39, 6.89, 15.98], [-2.39, 4.14, 18.16], [0.0, 5.51, 20.35], [-2.39, 6.89, 21.23], [0.0, 5.51, 23.25], [-2.39, 6.89, 24.12], [-2.39, 4.14, 26.31], [-0.13, 5.58, 28.6], [-2.52, 6.94, 29.76], [7.16, 1.38, 7.18], [4.77, 2.76, 7.72], [4.78, 0.0, 10.02], [7.16, 1.38, 12.2], [4.78, 2.76, 13.08], [7.16, 1.38, 15.1], [4.78, 2.76, 15.98], [4.78, 0.0, 18.16], [7.16, 1.38, 20.35], [4.78, 2.76, 21.23], [7.16, 1.38, 23.25], [4.78, 2.76, 24.12], [-0.01, 8.27, 26.31], [7.16, 1.38, 28.71], [4.61, 2.86, 29.25], [4.77, 5.52, 7.18], [2.39, 6.89, 7.72], [2.39, 4.14, 10.02], [4.78, 5.51, 12.2], [2.39, 6.89, 13.08], [4.78, 5.51, 15.1], [2.39, 6.89, 15.98], [2.39, 4.14, 18.16], [4.78, 5.51, 20.35], [2.39, 6.89, 21.23], [4.78, 5.51, 23.25], [2.39, 6.89, 24.12], [2.37, 4.14, 26.29], [4.84, 5.55, 28.51], [2.39, 6.71, 29.27], [4.75, 1.94, 41.03], [6.11, 3.51, 38.08], [4.11, 3.85, 34.98], [7.16, 3.63, 31.34], [2.02, 4.3, 41.03], [3.38, 5.87, 38.08], [1.42, 6.46, 34.9], [4.22, 5.23, 31.83], [1.34, 0.75, 41.03], [2.7, 2.33, 38.08], [0.44, 2.73, 34.99], [2.42, 2.06, 31.88], [-0.71, 6.66, 41.03], [5.43, -0.04, 38.08], [3.53, 0.48, 35.27], [5.12, 0.21, 31.24], [-1.39, 3.12, 41.03], [-0.03, 4.69, 38.08], [-2.02, 4.95, 35.25], [0.6, 5.12, 31.87], [2.7, 7.84, 41.03], [-0.71, 1.15, 38.08], [6.57, 1.68, 34.64], [8.81, 0.39, 31.57], [5.43, 5.48, 41.03], [-2.76, 7.06, 38.08], [4.54, 7.55, 35.24], [-2.55, 6.9, 33.04]], "largest_force_eV_per_A": 0.079}, "notes_on_the_results": {"warnings": ["The joined cell has rearranged, moving an atom of La in La by 1.2 Å, and another search could end elsewhere.", "In the joined cell, through much of the slab of La, some distances between neighbours have changed by about 0.3 Å beyond any strain, so it may no longer have the structure that is named."]}, "run_times": ["structure search with the learned potential PET-MAD and D3 (88 atoms): 144 s on 16 vCPUs (AMD EPYC).", "r²SCAN+rVV10 potentials and edges of a bulk crystal in our DFT code (5 atoms): 6 s on 16 vCPUs (AMD EPYC).", "HSE06 band edges of a bulk crystal in our DFT code (5 atoms): 8 s on 16 vCPUs (AMD EPYC).", "r²SCAN+rVV10 relaxation of a slab in our DFT code, 2 runs (60 to 88 atoms): 48 to 786 s each on 16 vCPUs (Intel Xeon).", "r²SCAN+rVV10 single point of a slab in our DFT code, 2 runs (60 to 88 atoms): 130 to 678 s each on 16 vCPUs (Intel Xeon).", "r²SCAN+rVV10 relaxation of a slab in our DFT code (28 atoms): 431 s on 16 vCPUs (Intel Xeon).", "r²SCAN+rVV10 single point of a slab in our DFT code (28 atoms): 119 s on 16 vCPUs (Intel Xeon)."]}